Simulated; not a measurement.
{"property": "local vibrational modes of a defect", "host": "Hf₀.₅Zr₀.₅O₂ in hafnia's polar orthorhombic form, with Hf and Zr in alternate (001) planes", "formula": "HfZrO4", "defect": "Sc on a site of Hf paired with an interstitial H", "symbol": "Sc_Hf–H_i", "charge": "+1", "space_group_of_the_host": "Pc", "series": ["Local modes of an interstitial H paired with another defect, in Hf₀.₅Zr₀.₅O₂ in hafnia's polar orthorhombic form, with Hf and Zr in alternate (001) planes", "Local modes of Sc_Hf–H_i in Hf₀.₅Zr₀.₅O₂ in hafnia's polar orthorhombic form, with Hf and Zr in alternate (001) planes, by charge", "Local modes of Sc_Hf–H_i(+1) across hosts"], "method": "Every value is calculated by DFT, and not measured, in the plane-wave PAW program VASP 6.6.1, and is in the meta-GGA r²SCAN unless it's under another method's name. The cell has 96 sites, on the lattice of r²SCAN in our DFT code, with one mean-value k-point, a cutoff of 500 eV and the PAW files H_GW, Hf_sv_GW, O_GW_new, Sc_sv_GW and Zr_sv_GW. Its charge has a uniform background, and its forces no correction for that. Each run began with a rough one in PBEsol, from neutral atoms, whose mismatch in charge can set off a BRMIX warning there. The form and spin that it starts from were the lowest at this charge in HSE06, in a search of many sites, shapes and spins in our DFT code, on an earlier build, in which this charge is stable for some Fermi levels. That leaves out states whose carrier spreads into the host's bands. Such a search misses a lower form in about 4% of cases. r²SCAN relaxed that start, and moved the light atom (H#1) by ±0.02 Å along three axes. The other force constants began as the perfect supercell's in r²SCAN, with guessed springs for new bonds. Those that a local mode needs were then calculated, by further moves along it, until at least 95% of it lay along calculated moves. That analysis is by our own code. To compare methods, the screened hybrid HSE06 and the GGAs PBEsol and RPBE were each set to relax the defect in that cell, and to move it there along the highest of those modes, up to three (only the highest of a degenerate set), allowing for a small change in their shape. All keep that one lattice. Each method's own would change its values. A stretch's anharmonic levels solve Schrödinger's equation on r²SCAN's curve along that mode alone. That leaves out its coupling to bends, rotation and the neighbours' own motion, which matters most for H between two atoms or in a strong hydrogen bond. There is no dispersion term, spin–orbit coupling, temperature or zero-point expansion of the lattice.", "lab_check": "For modes of H, r²SCAN passed a check against 43 measured lines, mostly stretches, in Si, Ge, III–V and II–VI compounds and oxides. Taking the anharmonic fundamental where one is given, it was 3.3% off on average and 12% at worst, and its changes between defects in one host were 15% off, with the right sign in all 61 that were over 3%. Ten of those stretches have only a harmonic value, which was 5% too high on average. With the same anharmonic shifts, HSE06 was about 4% off (mostly too high), PBEsol 6% (mostly too low) and RPBE 3%. Over both H and heavier atoms, 45 isotope shifts were 4.6% off. Most of the measured lines were read in abstracts, reviews and tables, and no mode in a gap of the host's bands was among them.", "known_error": "In 95 defects in oxides, nitrides and other crystals with wide gaps, a cell of about twice this size changed local modes by 0.5% on average and 2.6% at most, but for one that relaxed otherwise. A 2×2×2 k-mesh changed those of about 120 defects by 0.2% on average and 3% at most. Harder PAW files at 950 eV changed 115 defects' modes by 0.5% on average and 7% at most. Moving every atom changed three defects' by at most 0.2%. A mode near a band's edge can count as local in one cell and not in another, and one can be missed if it's weakly localised, above all in a gap, or if it lies mostly on a displaced neighbour. Under 1,000 cm⁻¹ HSE06's values, which come from its forces, are now and then rough. ", "definitions": "A local mode here lies outside the perfect crystal's phonon bands (over 1% above their top, or in a gap and 2.5% clear of them), and has at least 30% of its kinetic energy on the light atoms and their neighbours. The defect's other atoms may have modes of their own, which are given apart, and only where they were calculated and lie over 2% above the bands. The point group is that of the atoms within about 3 Å of the defect, to 0.05 Å. Modes that it makes degenerate are given as one, at their mean, since the cell's shape and its k-points can split them, and can lower the point group too. Wavenumbers are harmonic unless they're called anharmonic, and are for each element's commonest isotope. Whether a mode shows in infrared absorption or Raman scattering isn't calculated. A light atom's force constants and own wavenumbers are with every other atom held, along its three principal axes, and aren't lines of a spectrum. Its quartiles are those of the wavenumbers among which its kinetic energy along that axis is shared once all atoms move. Inside the host's bands these are rough, since they rest mostly on the perfect crystal's force constants, and are no sharp lines. A small v is a vacancy.", "notes": ["In the search this charge was not stable in r²SCAN, so it may not occur in equilibrium."], "structure_in_r²SCAN": {"shape": "One Sc lies on a 7-fold site of Hf, with 7 O at 2.07 to 2.33 Å and 1 H at 2.29 Å. One H lies between the sites, with 1 O at 0.98 Å. Those two atoms are 2.29 Å apart.", "point_group": "C1", "atoms_Å": {"H#1": "0.000 0.000 0.000", "O#2": "0.766 -0.577 -0.180", "Sc#3": "0.383 0.540 -2.193", "Zr#4": "-0.045 -2.455 0.484", "O#5": "-1.033 1.332 -0.811", "O#6": "-0.577 -1.228 -2.831"}, "largest_force_left_eV/Å": 0.008}, "electrons_in_r²SCAN": {"net_spin_μB": 1, "moments_in_the_atoms'_spheres_μB": {"O#6": 0.52}, "least_gap_within_one_spin_at_the_k_point_eV": 0.5, "energies_of_other_net_spins_above_it_unrelaxed_eV": {"3 μB": 4.67}}, "top_of_the_host's_phonon_bands_in_r²SCAN": "784 cm⁻¹, from the force constants of a perfect cell of 144 sites. Those lack the long-range field of the longest longitudinal optical waves, which may lie higher, or in a gap. Without that field a gap among the optical bands can also close, and a mode in it then isn't listed.", "local_modes": [{"r²SCAN_wavenumber_cm⁻¹": 3506, "degeneracy": 1, "lies": "347% above the host's phonon bands", "motion": "It mainly stretches O#2–H#1.", "shares_of_its_kinetic_energy": {"H#1": 0.94, "O#2": 0.06}, "moves_for_a_longest_of_1": {"H#1": "-0.78 0.58 0.22", "O#2": "0.05 -0.04 -0.01"}, "changes_of_bonds_with_those_moves": {"H#1–O#2": 1.06, "H#1–Sc#3": 0.2, "H#1–Zr#4": 0.52}, "isotopes_in_r²SCAN": [{"change": "D in place of H at H#1", "wavenumber_cm⁻¹": 2550, "shift_cm⁻¹": -955.7, "ratio_of_H's_to_D's": 1.375}, {"change": "¹⁸O in place of ¹⁶O at O#2", "wavenumber_cm⁻¹": 3495, "shift_cm⁻¹": -11.1}], "anharmonic_in_r²SCAN": {"fundamental_cm⁻¹": 3299, "change_from_the_harmonic_%": -5.9, "first_overtone_cm⁻¹": 6379, "fundamental_with_D_cm⁻¹": 2442, "ratio_of_H's_to_D's": 1.351, "change_in_O#2–H#1_in_Å_and_energy_in_eV": ["-0.256 2.914", "-0.128 0.492", "0.000 0.000", "0.128 0.259", "0.256 0.774", "0.384 1.316", "0.512 1.794"], "notes": ["Of the terms that are left out, the neighbours' giving way to its mean pull would by itself lower it by roughly 3%."]}, "by_method_cm⁻¹": {"r²SCAN": 3506, "HSE06": 3590, "PBEsol": 3277, "RPBE": 3417}, "methods'_range_as_%_of_their_mean": 9.1}, {"r²SCAN_wavenumber_cm⁻¹": 975, "degeneracy": 1, "lies": "24% above the host's phonon bands", "motion": "H#1 moves across its bond to O#2: a bend, or wag.", "shares_of_its_kinetic_energy": {"H#1": 0.92, "O#2": 0.04}, "moves_for_a_longest_of_1": {"H#1": "0.45 0.76 -0.47", "O#2": "-0.02 -0.05 0.01"}, "changes_of_bonds_with_those_moves": {"H#1–Sc#3": -0.72, "H#1–Zr#4": 0.85}, "isotopes_in_r²SCAN": [{"change": "D in place of H at H#1", "no_value": "It then mixes with other modes, or no longer counts as local."}, {"change": "¹⁸O in place of ¹⁶O at O#2", "wavenumber_cm⁻¹": 972, "shift_cm⁻¹": -2.2}], "by_method_cm⁻¹": {"r²SCAN": 975, "HSE06": 999, "PBEsol": 949, "RPBE": 951}, "methods'_range_as_%_of_their_mean": 5.1}, {"r²SCAN_wavenumber_cm⁻¹": 822, "degeneracy": 1, "lies": "5% above the host's phonon bands, but so near them that the longest longitudinal optical waves, which the cell lacks, may reach it", "motion": "H#1 moves across its bond to O#2: a bend, or wag.", "shares_of_its_kinetic_energy": {"H#1": 0.83, "O#2": 0.05}, "moves_for_a_longest_of_1": {"H#1": "0.42 0.27 0.87", "O#2": "-0.05 -0.02 -0.03"}, "changes_of_bonds_with_those_moves": {"H#1–Sc#3": 0.72, "H#1–Zr#4": 0.1}, "isotopes_in_r²SCAN": [{"change": "D in place of H at H#1", "no_value": "It then mixes with other modes, or no longer counts as local."}, {"change": "¹⁸O in place of ¹⁶O at O#2", "wavenumber_cm⁻¹": 820, "shift_cm⁻¹": -2.3}], "by_method_cm⁻¹": {"r²SCAN": 822, "HSE06": 834, "PBEsol": 834, "RPBE": 809}, "methods'_range_as_%_of_their_mean": 3.1}], "light_atoms_in_r²SCAN": [{"atom": "H#1", "neighbours_Å": {"O#2": 0.976, "Sc#3": 2.291, "Zr#4": 2.503}, "nearest_N_O_or_F_that_it_faces": "O#5, at 1.87 Å from it and 2.70 Å from O#2, with an angle of 141° at the H", "principal_axes": [{"axis": "-0.78 0.58 0.22", "force_constant_eV/Å²": 43.0, "own_wavenumber_cm⁻¹": 3406, "quartiles_cm⁻¹": [3510, 3510, 3510]}, {"axis": "-0.44 -0.76 0.48", "force_constant_eV/Å²": 3.31, "own_wavenumber_cm⁻¹": 946, "quartiles_cm⁻¹": [970, 970, 970]}, {"axis": "0.45 0.28 0.85", "force_constant_eV/Å²": 2.28, "own_wavenumber_cm⁻¹": 784, "quartiles_cm⁻¹": [820, 820, 820]}], "harmonic_zero_point_energy_saved_by_D_meV": 91}], "bonds_by_method_Å": {"H#1–O#2": {"r²SCAN": 0.976, "HSE06": 0.972, "PBEsol": 0.995, "RPBE": 0.982}, "H#1···O#5": {"r²SCAN": 1.871, "HSE06": 1.884, "PBEsol": 1.82, "RPBE": 1.857}}, "host_crystal": {"primitive_cell_Å": ["0.0000 5.0511 0.0000", "-0.0077 0.0000 5.0781", "5.2654 0.0000 -0.0080"], "supercell_matrices": {"96 sites": [[0, 0, 2], [1, 2, 0], [-2, 0, 1]]}}, "run_times": ["r²SCAN relaxation, force constants and local modes, in VASP, in the small cell (97 atoms): 8,820 s on 16 vCPUs (Intel Xeon).", "HSE06 relaxation and displacements, in VASP, in the small cell (97 atoms): 14,295 s on 32 vCPUs (Intel Xeon).", "PBEsol relaxation and displacements, in VASP, in the small cell (97 atoms): 2,209 s on 16 vCPUs (AMD EPYC).", "RPBE relaxation and displacements, in VASP, in the small cell (97 atoms): 2,920 s on 16 vCPUs (AMD EPYC).", "r²SCAN single point at another spin, in VASP, in the small cell (97 atoms): 620 s on 16 vCPUs (Intel Xeon)."]}